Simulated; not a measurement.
{"material": "P-4m2 HgCdTe₂(001) [zincblende (100)] on Fd-3m Ge(100)", "family": "junctions of semiconductors and insulators", "design": {"substrate": "Ge", "film": "HgCdTe2", "fit": 1}, "method": "One abrupt interface between two stoichiometric slabs in vacuum, at 0 K, with the film strained to the substrate. Indices are on the axes of each space group's standard setting. Each crystal was relaxed beforehand in r²SCAN+rVV10 in VASP. The learned potential PET-MAD ranked its faces and endings, and with D3 chose the arrangement, and but for magnetic metals and some other magnets set the film's thinning and inner displacements and each slab's far face, which DFT holds as they are. r²SCAN+rVV10 in our DFT code (PAW, 480 eV, dipole correction) relaxed up to 6 Å on each side of the interface, and the same atoms of each slab alone, for up to three pairs of endings. The values are those of the pair with the highest work of separation less the cost of its two cuts, which is the potential's less what the bare slabs gain in DFT. Band edges are those of the unstrained bulk crystals in HSE06, plus any spin–orbit shift from r²SCAN in VASP, lined up by the atoms' potentials in each slab's middle, and followed to the interface along any field there.", "check_against_measurements": {"summary": "The valence offsets were compared with published measurements on 103 pairs, whatever face was measured, and the conduction offsets on 40, many of them derived from measured gaps. They were 0.91 and 0.93 eV off (root mean square). Half of the valence offsets were within 0.38 eV, but 19 missed by over 1 eV, and the worst by 3.9 eV. Sorted afterwards, those with a face that is said to be made neutral by a partly filled plane, or with a warning of a field, did no better than predicting no change, and those with a gap of over 6 eV were about 1.2 eV off. The work and the dipole are unchecked. About a fifth of the library was added after this comparison: most of its magnets, ordered alloys and semimetals, every crystal of over 24 atoms, and those with Pr, Nd or a noble gas.", "properties": {"valence offset": {"bar": "missed, with a mean error in a change of 0.92 eV, against a bar of 0.35 and 1.76 for predicting no change", "least_change_taken_as_resolved": "0.95 eV"}, "conduction offset": {"bar": "missed, with a mean error in a change of 0.70 eV, against a bar of 0.35 and 1.42 for predicting no change", "least_change_taken_as_resolved": "0.95 eV"}}}, "warnings": ["Spin–orbit coupling may close or invert HgCdTe₂'s gap, which these edges don't allow for, so they may be out by a few tenths of an eV.", "Under this face, HgCdTe₂'s ordered cell has planes with unlike shares of Hg and Cd, where a random alloy's are alike. So its bare levels and the values belong to this ordering and ending, and needn't be the alloy's.", "HgCdTe₂ is a small ordered cell, which stands for a crystal whose mixed atoms are usually disordered. Its gap and band edges may differ from a random one's by a few tenths of an eV.", "Nothing tests how far the two crystals would react in time, or whether this interface could be grown. Other faces, endings or oxygen contents can give very different values."], "caution": "Some of these results are doubtful; see the notes after them.", "substrate": {"formula": "Ge", "space_group": "Fd-3m", "lattice_lengths_A": [5.658, 5.658, 5.658], "face": "(100)", "cells_in_the_ending": 1, "outer_planes_before_relaxing": "Ge, Ge at 1.4 Å, Ge at 2.8 Å", "hse06_gap_eV": 0.67, "r2scan_rvv10_gap_without_spin_orbit_coupling_eV": 0.44, "spin_orbit_coupling_included": true, "bare_ionisation_energy_eV": 4.46, "bare_electron_affinity_eV": 3.79}, "film": {"formula": "HgCdTe2", "space_group": "P-4m2", "lattice_lengths_A": [4.609, 4.609, 6.555], "face": "(001)", "cells_in_the_ending": 2, "outer_planes_before_relaxing": "Hg, Te₂ at 1.6 Å", "on_the_relaxed_bare_face": "each element's outermost atom lies at a depth of 0.0 Å for Hg, 0.1 Å for Te and 1.9 Å for Cd", "note": "The lattice lengths are the unstrained crystal's, and the bare levels the strained film's.", "hse06_gap_eV": 0.43, "r2scan_rvv10_gap_without_spin_orbit_coupling_eV": 0.29, "spin_orbit_coupling_included": true, "bare_ionisation_energy_eV": 4.98, "bare_electron_affinity_eV": 4.55}, "fit": "4 cells of HgCdTe₂(001) on 5 of Ge(100), with [010] along [01-3], in 80.0 Å² and 154 atoms; the film is strained by −2.9% and −2.9% in the plane and +4.2% along its normal", "values": {"valence_offset_eV": -0.72, "conduction_offset_eV": -0.96, "work_of_separation_J_per_m2": 0.78, "shortest_distance_across_A": 2.53, "interface_dipole_eV": -0.2, "alignment": "a broken gap (type III), with the lower conduction edge in HgCdTe₂ and the higher valence edge in Ge"}, "standard_errors": {"valence_offset_eV": 0.2, "conduction_offset_eV": 0.2, "interface_dipole_eV": 0.2}, "definitions": {"valence_offset_eV": "The film's valence edge less the substrate's.", "conduction_offset_eV": "The film's conduction edge less the substrate's.", "work_of_separation_J_per_m2": "The energy to part the interface into two relaxed slabs, with the film still strained.", "shortest_distance_across_A": "The shortest distance between an atom of the substrate and one of the film.", "interface_dipole_eV": "How far joining raises the film's levels against the substrate's, from where a common vacuum level puts them.", "standard_errors": "Rough allowances for tied endings, a field in a slab, charge in r²SCAN's bands or a semimetal's gap on the k-mesh. They aren't statistical, and leave out the method's own error."}, "search": ["the learned potential PET-MAD, with D3's dispersion, relaxed 32 placings, and has a work of separation of 0.78 J/m² for this one", "Ge ends, before relaxing and in one cell of its face, in Ge, Ge at 1.4 Å, Ge at 2.8 Å", "HgCdTe₂(001) is made neutral by a partly filled outer plane, and ends, before relaxing and in 2 cells of its face, in Hg, Te₂ at 1.6 Å", "HgCdTe₂'s indices are on its ordered cell's axes, and its (001) is the (100) face of its parent zincblende", "the far face of Ge, away from the interface, is capped with hydrogen, which the count of atoms includes"], "other_endings": [], "bonding": "shortest distance across 2.53 Å (Hg–Ge, the film's atom first); contacts within 1.17 times their covalent radii and 0.7 Å of both atoms' shortest: Hg–Ge 3.7 per nm² at 2.53–2.64 Å, Te–Ge 3.7 per nm² at 2.77–2.81 Å", "structure": {"cell_A": [[4.001, 8.002, 0.0], [-8.002, 4.001, 0.0], [0.0, 0.0, 64.0]], "symbols": "Ge Ge Ge Ge Ge Ge Ge Ge Ge Ge Ge Ge Ge Ge Ge Ge H H Ge Ge Ge Ge Ge Ge Ge Ge Ge Ge Ge Ge Ge Ge Ge Ge H H Ge Ge Ge Ge Ge Ge Ge Ge Ge Ge Ge Ge Ge Ge Ge Ge H H Ge Ge Ge Ge Ge Ge Ge Ge Ge Ge Ge Ge Ge Ge Ge Ge H H Ge Ge Ge Ge Ge Ge Ge Ge Ge Ge Ge Ge Ge Ge Ge Ge H H Hg Te Te Cd Cd Te Te Hg Hg Te Te Cd Cd Te Te Hg Hg Te Te Cd Cd Te Te Hg Hg Te Te Cd Cd Te Te Hg Hg Te Te Cd Cd Te Te Hg Hg Te Te Cd Cd Te Te Hg Hg Te Te Cd Cd Te Te Hg Hg Te Te Cd Cd Te Te Hg", "substrate_atoms": 90, "positions_from_the_learned_potential_A": [[-4.0, 6.01, 8.57], [-4.0, 4.01, 9.94], [-2.0, 4.01, 11.35], [-2.0, 6.01, 12.77], [-4.0, 6.0, 14.19], [-4.0, 8.0, 15.6], [-2.0, 8.0, 17.02], [-2.0, 6.0, 18.43], [-4.0, 6.0, 19.85], [-4.0, 4.0, 21.26], [-2.0, 4.0, 22.68], [-2.0, 6.0, 24.09], [-4.0, 5.9, 25.46], [-4.01, 3.88, 26.9], [-2.08, 4.01, 28.43], [-2.82, 6.08, 29.58], [-2.81, 6.02, 7.62], [-5.19, 6.01, 7.63], [-4.0, 10.01, 8.57], [-4.0, 8.01, 9.94], [-2.0, 8.01, 11.35], [-2.0, 10.01, 12.77], [-4.0, 10.0, 14.19], [-4.0, 12.0, 15.6], [-6.0, 4.0, 17.02], [-2.0, 10.0, 18.43], [-4.0, 10.0, 19.85], [-4.0, 8.0, 21.26], [-2.0, 8.0, 22.68], [-2.0, 10.0, 24.09], [-4.01, 10.1, 25.48], [-4.0, 8.0, 26.67], [-2.15, 8.05, 28.23], [-2.7, 10.0, 29.62], [-2.81, 10.02, 7.62], [2.81, 6.01, 7.63], [0.01, 2.01, 8.57], [0.0, 0.01, 9.94], [-6.0, 4.01, 11.35], [-6.0, 6.01, 12.77], [-0.0, 2.0, 14.19], [-0.0, 4.0, 15.6], [-6.0, 8.0, 17.02], [-6.0, 6.0, 18.43], [0.0, 2.0, 19.85], [0.0, 0.0, 21.26], [-6.0, 4.0, 22.68], [-6.0, 6.0, 24.09], [-0.02, 2.06, 25.54], [-0.07, 0.09, 27.0], [-6.0, 3.98, 28.32], [-5.34, 5.97, 29.58], [-6.81, 6.02, 7.62], [-1.19, 2.01, 7.63], [0.01, 6.01, 8.57], [0.0, 4.01, 9.94], [-6.0, 8.01, 11.35], [2.0, 6.01, 12.77], [-0.0, 6.0, 14.19], [-0.0, 8.0, 15.6], [2.0, 8.0, 17.02], [2.0, 6.0, 18.43], [0.0, 6.0, 19.85], [-0.0, 4.0, 21.26], [-6.0, 8.0, 22.68], [2.0, 6.0, 24.09], [0.01, 6.01, 25.56], [-0.02, 4.04, 27.02], [-5.86, 7.94, 28.2], [2.77, 5.86, 29.65], [1.19, 6.02, 7.62], [-1.19, 6.01, 7.63], [-4.0, 2.01, 8.57], [0.0, 8.01, 9.94], [2.0, 8.01, 11.35], [-2.0, 2.0, 12.77], [-0.0, 10.0, 14.19], [-4.0, 4.0, 15.6], [-2.0, 4.0, 17.02], [-2.0, 2.0, 18.43], [-4.0, 2.0, 19.85], [-0.0, 8.0, 21.26], [2.0, 8.0, 22.68], [-2.0, 2.0, 24.09], [0.02, 9.89, 25.52], [0.03, 7.97, 27.09], [2.01, 8.08, 28.66], [-1.67, 2.21, 30.05], [-2.81, 2.02, 7.62], [-1.19, 10.01, 7.63], [-2.65, 4.52, 56.38], [-4.99, 5.7, 56.24], [-0.29, 3.35, 56.26], [-1.64, 1.53, 54.5], [-5.64, 3.53, 54.49], [-7.65, 4.51, 52.79], [-5.63, 8.54, 52.79], [-2.64, 4.52, 51.08], [-6.64, 6.52, 51.08], [-4.64, 5.52, 49.36], [-0.64, 3.52, 49.36], [-1.64, 1.52, 47.66], [-5.64, 3.52, 47.66], [-7.64, 4.52, 45.96], [-5.64, 8.52, 45.96], [-2.64, 4.52, 44.25], [-6.64, 6.52, 44.25], [-4.64, 5.52, 42.53], [-0.64, 3.52, 42.53], [-1.64, 1.52, 40.83], [-5.64, 3.52, 40.83], [-7.64, 4.52, 39.13], [-5.64, 8.52, 39.13], [-2.64, 4.52, 37.41], [-6.64, 6.52, 37.41], [-4.57, 5.67, 35.65], [-0.62, 3.56, 35.67], [-1.49, 1.45, 34.07], [-5.64, 3.65, 34.15], [-7.8, 3.92, 32.5], [2.07, 4.74, 32.11], [0.7, 2.34, 31.17], [-4.65, 10.52, 56.38], [1.01, 7.7, 56.24], [-2.29, 9.35, 56.26], [-3.64, 7.53, 54.5], [0.36, 5.53, 54.49], [-1.65, 6.51, 52.79], [-3.63, 2.53, 52.79], [-4.64, 10.52, 51.08], [-0.64, 8.52, 51.08], [1.36, 7.52, 49.36], [-2.64, 9.52, 49.36], [-3.64, 7.52, 47.66], [0.36, 5.52, 47.66], [-1.64, 6.52, 45.96], [-3.64, 2.52, 45.96], [-4.64, 10.52, 44.25], [-0.64, 8.52, 44.25], [1.36, 7.52, 42.53], [-2.64, 9.52, 42.53], [-3.64, 7.52, 40.83], [0.36, 5.52, 40.83], [-1.64, 6.52, 39.13], [-3.64, 2.52, 39.13], [-4.64, 10.52, 37.41], [-0.64, 8.52, 37.41], [1.33, 7.54, 35.72], [-2.63, 9.49, 35.66], [-3.87, 7.73, 33.82], [0.2, 5.66, 34.01], [-1.9, 6.47, 32.15], [-3.23, 2.79, 32.25], [-1.32, 9.16, 31.57]], "relaxed_positions_A": [[-4.0, 6.01, 8.57], [-4.0, 4.01, 9.94], [-2.0, 4.01, 11.35], [-2.0, 6.01, 12.77], [-4.0, 6.0, 14.19], [-4.0, 8.0, 15.6], [-2.0, 8.0, 17.02], [-2.0, 6.0, 18.43], [-4.0, 6.0, 19.85], [-4.0, 4.0, 21.26], [-2.0, 4.0, 22.68], [-2.0, 6.0, 24.09], [-4.01, 5.92, 25.46], [-4.01, 3.89, 26.87], [-2.07, 4.0, 28.4], [-2.82, 6.08, 29.51], [-2.81, 6.02, 7.62], [-5.19, 6.01, 7.63], [-4.0, 10.01, 8.57], [-4.0, 8.01, 9.94], [-2.0, 8.01, 11.35], [-2.0, 10.01, 12.77], [-4.0, 10.0, 14.19], [-4.0, 12.0, 15.6], [-6.0, 4.0, 17.02], [-2.0, 10.0, 18.43], [-4.0, 10.0, 19.85], [-4.0, 8.0, 21.26], [-2.0, 8.0, 22.68], [-2.0, 10.0, 24.09], [-4.01, 10.09, 25.48], [-4.0, 8.0, 26.69], [-2.13, 8.07, 28.22], [-2.68, 10.01, 29.6], [-2.81, 10.02, 7.62], [2.81, 6.01, 7.63], [0.01, 2.01, 8.57], [0.0, 0.01, 9.94], [-6.0, 4.01, 11.35], [-6.0, 6.01, 12.77], [0.0, 2.0, 14.19], [0.0, 4.0, 15.6], [-6.0, 8.0, 17.02], [-6.0, 6.0, 18.43], [0.0, 2.0, 19.85], [0.0, 0.0, 21.26], [-6.0, 4.0, 22.68], [-6.0, 6.0, 24.09], [-0.02, 2.05, 25.53], [-0.05, 0.09, 26.98], [-5.99, 3.99, 28.29], [-5.33, 5.94, 29.6], [-6.81, 6.02, 7.62], [-1.19, 2.01, 7.63], [0.01, 6.01, 8.57], [0.0, 4.01, 9.94], [-6.0, 8.01, 11.35], [2.0, 6.01, 12.77], [0.0, 6.0, 14.19], [0.0, 8.0, 15.6], [2.0, 8.0, 17.02], [2.0, 6.0, 18.43], [0.0, 6.0, 19.85], [0.0, 4.0, 21.26], [-6.0, 8.0, 22.68], [2.0, 6.0, 24.09], [0.01, 6.01, 25.56], [-0.01, 4.03, 27.01], [-5.87, 7.9, 28.22], [2.79, 5.85, 29.59], [1.19, 6.02, 7.62], [-1.19, 6.01, 7.63], [-4.0, 2.01, 8.57], [0.0, 8.01, 9.94], [2.0, 8.01, 11.35], [-2.0, 2.0, 12.77], [0.0, 10.0, 14.19], [-4.0, 4.0, 15.6], [-2.0, 4.0, 17.02], [-2.0, 2.0, 18.43], [-4.0, 2.0, 19.85], [0.0, 8.0, 21.26], [2.0, 8.0, 22.68], [-2.0, 2.0, 24.09], [0.02, 9.9, 25.51], [0.04, 7.97, 27.07], [2.03, 8.07, 28.63], [-1.62, 2.2, 30.0], [-2.81, 2.02, 7.62], [-1.19, 10.01, 7.63], [-2.68, 4.54, 56.33], [-5.03, 5.73, 56.19], [-0.32, 3.38, 56.21], [-1.67, 1.55, 54.44], [-5.67, 3.55, 54.44], [-7.68, 4.53, 52.74], [-5.67, 8.56, 52.74], [-2.67, 4.54, 51.03], [-6.67, 6.54, 51.03], [-4.67, 5.54, 49.31], [-0.67, 3.54, 49.31], [-1.67, 1.54, 47.61], [-5.67, 3.54, 47.61], [-7.67, 4.54, 45.91], [-5.67, 8.54, 45.91], [-2.67, 4.54, 44.2], [-6.67, 6.54, 44.2], [-4.67, 5.54, 42.48], [-0.67, 3.54, 42.48], [-1.67, 1.54, 40.78], [-5.67, 3.54, 40.78], [-7.67, 4.54, 39.08], [-5.67, 8.54, 39.08], [-2.67, 4.54, 37.36], [-6.67, 6.54, 37.36], [-4.6, 5.69, 35.63], [-0.63, 3.62, 35.65], [-1.51, 1.5, 34.02], [-5.62, 3.63, 34.1], [-7.81, 3.94, 32.51], [2.05, 4.83, 32.1], [0.72, 2.38, 31.2], [-4.68, 10.54, 56.33], [0.97, 7.73, 56.19], [-2.32, 9.38, 56.21], [-3.67, 7.55, 54.44], [0.33, 5.55, 54.44], [-1.68, 6.53, 52.74], [-3.67, 2.56, 52.74], [-4.67, 10.55, 51.03], [-0.67, 8.54, 51.03], [1.33, 7.54, 49.31], [-2.67, 9.54, 49.31], [-3.67, 7.54, 47.61], [0.33, 5.54, 47.61], [-1.67, 6.54, 45.91], [-3.67, 2.54, 45.91], [-4.67, 10.55, 44.2], [-0.67, 8.54, 44.2], [1.33, 7.54, 42.48], [-2.67, 9.54, 42.48], [-3.67, 7.54, 40.78], [0.33, 5.54, 40.78], [-1.67, 6.54, 39.08], [-3.67, 2.54, 39.08], [-4.67, 10.55, 37.36], [-0.67, 8.54, 37.36], [1.31, 7.59, 35.7], [-2.66, 9.49, 35.64], [-3.91, 7.74, 33.75], [0.17, 5.74, 33.96], [-1.96, 6.43, 32.12], [-3.23, 2.79, 32.2], [-1.38, 9.14, 31.59]], "largest_force_eV_per_A": 0.028}, "notes_on_the_results": {"known_limit": "Our DFT code often warns that a k-mesh, which is shifted off Γ, lacks the crystal's symmetry. For 107 bulk crystals with that warning, the HSE06 gaps were within 0.1 eV of VASP's. Its effect on the slabs is untested. ", "warnings": ["HgCdTe₂'s bare levels, and so the dipole, are those of its partly filled plane, and may be far from a real surface's. So may the line-up, where the crystals hardly bond.", "In r²SCAN's narrower gaps the two crystals' bands overlap, so charge that passes between them may make the offsets too small.", "The joined cell has rearranged, moving an atom of Hg in HgCdTe₂ by 1.4 Å, and another search could end elsewhere.", "Alone, the slab of Ge has rearranged, moving an atom of Ge by 1.2 Å, much as in the joined cell. Its bare levels are that slab's, and the work is measured against it.", "Alone, the slab of HgCdTe₂ has rearranged, moving an atom of Hg by 1.5 Å. Its bare levels are that slab's, and the work is measured against it."]}, "run_times": ["structure search with the learned potential PET-MAD and D3 (154 atoms): 276 s on 16 vCPUs (AMD EPYC).", "r²SCAN+rVV10 potentials and edges of a bulk crystal in our DFT code, 2 runs (2 to 4 atoms): 3 to 4 s each on 16 vCPUs (AMD EPYC).", "HSE06 band edges of a bulk crystal in our DFT code, 2 runs (2 to 4 atoms): 4 to 8 s each on 16 vCPUs (AMD EPYC).", "r²SCAN+rVV10 relaxation of a slab in our DFT code, 3 runs (64 to 154 atoms): 78 to 380 s each on 16 vCPUs (AMD EPYC, Intel Xeon).", "r²SCAN+rVV10 single point of a slab in our DFT code (154 atoms): 911 s on 60 vCPUs (Intel Xeon).", "r²SCAN+rVV10 single point of a slab in our DFT code, 2 runs (64 to 90 atoms): 107 to 233 s each on 16 vCPUs (AMD EPYC, Intel Xeon)."]}